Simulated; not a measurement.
{"formula": "LaYMg2Ni8", "space_group": "R3m", "property": "magnetocrystalline anisotropy and orbital moments", "method": {"name": "r²SCAN with spin–orbit coupling, in the projected form, by second variation, summed by tetrahedra, without the spins' canting", "program": "dft", "known_error": "On 20 ferromagnetic metals in our tests, given their measured structures and orders, it had the measured easy direction for 16 and the anisotropy constant within a factor of two for 10, but another order can reverse its sign. r²SCAN has no unique form for spins that can tilt. On 60 random magnets with small cells, in the DFT code but with smearing, older PAW data and coarser k-meshes, the spin–orbit part in its multicollinear form, which we trust less, differed from the projected form's by a median of 21%, and had the other sign for 6."}, "notes": ["The anisotropy is for 0 K, and includes the dipolar energy. We haven't tested the orbital moments against measurements.", "An element's sites are numbered as they come in the structure."], "caution": "Some of these results are doubtful; see the notes after them.", "values": {"anisotropy_constant_MJ_per_m3": 0.0097, "anisotropy_energy_meV_per_magnetic_atom": 0.0013, "easy_axis": "c", "direction_is_clear_of_the_k_point_error": false, "spin_magnetisation_T": 0.09, "orbital_moments_μB": {"spins along c": {"Ni1": 0.014, "Ni2": 0.018, "Ni3": 0.015, "Ni4": 0.015}, "spins along a": {"Ni1": 0.012, "Ni2": 0.017, "Ni3": 0.016, "Ni4": 0.015}}}, "structure": {"cell": {"a": 4.954, "c": 24.318}, "sites": [["La", "3a", 0, 0, 0], ["Y", "3a", 0, 0, 0.4992], ["Mg", "3a", 0, 0, 0.1266], ["Mg", "3a", 0, 0, 0.622], ["Ni", "3a", 0, 0, 0.311], ["Ni", "3a", 0, 0, 0.8116], ["Ni", "9b", 0.168, 0.832, 0.3973], ["Ni", "9b", 0.1698, 0.8302, 0.8943]], "relaxed_in": "r²SCAN", "starting_structure": "a guess, made by putting other elements into another crystal's structure, and relaxing or resizing it with learned potentials"}, "ground_state": {"method": "r²SCAN", "program": "dft", "energy_above_hull_meV_per_atom": 0, "magnetic_order": "ferromagnetic", "kind_of_order_is_decided_in_this_method": false}, "notes_on_the_results": {"notes": ["Spin–orbit coupling is added to the collinear state by second variation. In r²SCAN the spin moments within atomic spheres are La −0.05, Y −0.05, Ni1 0.20, Ni2 0.25, Ni3 0.23, Ni4 0.22 μB.", "The easy axis comes out as c. Spins at right angles to it, along a, cost 0.0013 meV per magnetic atom more, so K = 0.010 MJ/m³, to within about 0.053 from the k-points and how they are summed. K is too near its error, so which direction is easier isn't settled.", "In meV per magnetic atom, the energy along a less that along c is made of +0.0011 from spin–orbit coupling in second variation with smearing, +0.0002 from removing the smearing and +0.0000 from the dipolar fields between the atoms (without a sample's shape). Half the change in each element's spin–orbit energy is La +0.0003, Y +0.0000, Mg +0.0000, Ni +0.0008. That splits what two elements cause together equally between them, and would add up to the first part if second order were exact.", "Orbital moments are means over a site's atoms, projected on orthogonalised (Löwdin) atomic orbitals, in second variation, and positive where parallel to the atom's spin.", "The anisotropy field 2|K|/M would be 0.265 T and the hardness 1.20, but no field, magnetic hardness or energy product is given as a value, since K's sign isn't settled.", "The dipolar part is summed over the spin density of the run without spin–orbit coupling. It leaves out each atom's field on itself, taking an atom to be all the points that lie nearest to it.", "In its projected form, r²SCAN sees the spin density only along the direction that is being tested, so a tilt of the spins away from that direction has no exchange field. Symmetry lets the spins cant when they lie along some of these directions. The projected form leaves out the energy of that canting, which can exceed the whole anisotropy, and reverse its sign.", "The finest k-mesh has 6,912 points. The directions' energies are summed on it by tetrahedra, which have no smearing but converge more slowly with the k-mesh. The density, the spin and orbital moments and the elements' shares have a Gaussian smearing of 0.1 eV. The PAW data and the cutoff, of 528 eV, are the defaults of the DFT code.", "The remaining notes are on the crystal's structure and ground state.", "The magnetic order is undecided, since the lowest states are too close to rank with confidence. DFT often gives a metal weak moments that the real one lacks, so this one's may not be real."]}, "run_times": {"this_property": ["r²SCAN single point (12 atoms, 256 k-points, spin-polarised): 92 s on 4 vCPUs (Intel Xeon).", "NumPy and SciPy, dipolar sum over the spin density: 13 s on 4 vCPUs (Intel Xeon).", "r²SCAN single point with force-theorem magnetic anisotropy, continued from the converged state, 2 runs (12 atoms, 256 k-points, spin-polarised): 15 min (2,048-point k-mesh for the non-self-consistent bands) and 40 min (6,912-point k-mesh for the non-self-consistent bands) on 4 vCPUs (Intel Xeon).", "Together these used 3.8 vCPU-hours."]}}